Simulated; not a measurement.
{"series": "Diffusion of Ru in place of Ta, with one Ta vacancy, along grain boundaries of TaN (WC type)", "what_changes": "the boundary", "about": "These values are gathered from the members' own records, and the series may have further members that aren't given here. A pair of members is compared in the methods that have both. The methods disagree on it if two put it in opposite orders, each by more than any stated margin, and it's otherwise too close to tell if one is within that margin. Signs are counted likewise. A percentage is null where the mean size is within the margin. Agreement between methods doesn't show that they're right.", "quantities": [{"quantity": "migration barrier in the easiest direction, in eV", "methods_and_checks": ["r²SCAN forms and saddles in the DFT code, from a learned potential's search, with the other methods as single points on those structures, scaled to their own lattices. They're at 0 K, with one defect in a small periodic cell. Each migration barrier counts from the lowest state in its own cell, so a boundary that binds the mover can have a higher one than the crystal and still carry more. A migration barrier leaves out the cost of forming the defect. No antisites were sought. Too few measurements could be compared to pass or fail our migration barriers in conducting compounds. The mean error of r²SCAN was 1.56 eV for 3 loosely measured activation energies of guests in films of TiN (205% of their size, with all of ours too high). Such measurements disagree widely, and a film may have open gaps between its grains."], "members": [{"member": "(10-12) twin boundary", "r²SCAN": 3.2, "PBEsol": 3.36, "RPBE": 3.04}, {"member": "(10-11) twin boundary", "r²SCAN": 2.27, "PBEsol": 2.16, "RPBE": 2.07}, {"member": "Σ7 (21-30) twin boundary", "r²SCAN": 3.47, "PBEsol": 3.36, "RPBE": 3.12}, {"member": "(11-21) twin boundary", "r²SCAN": 2.34, "PBEsol": 2.41, "RPBE": 2.1}, {"member": "(11-22) twin boundary", "r²SCAN": 2.57, "PBEsol": 2.48, "RPBE": 2.34}], "agreement": {"margin": 0.05, "all methods": {"on_each_member's_sign": {"agree": 5, "disagree": 0}, "on_each_pair's_order": {"agree": 8, "disagree": 0, "too_close_to_tell": 2}}, "PBEsol against r²SCAN": {"on_each_member's_sign": {"agree": 5, "disagree": 0}, "on_each_pair's_order": {"agree": 9, "disagree": 0, "too_close_to_tell": 1}, "mean_difference": -0.016, "mean_absolute_difference_as_percent_of_the_mean_size": 3.9, "mean_absolute_difference_in_changes_between_members_as_percent_of_their_mean_size": 22.1}, "RPBE against r²SCAN": {"on_each_member's_sign": {"agree": 5, "disagree": 0}, "on_each_pair's_order": {"agree": 9, "disagree": 0, "too_close_to_tell": 1}, "mean_difference": -0.236, "mean_absolute_difference_as_percent_of_the_mean_size": 8.5, "mean_absolute_difference_in_changes_between_members_as_percent_of_their_mean_size": 12.9}}}, {"quantity": "segregation energy of the lowest state, in eV (negative where it's bound)", "methods_and_checks": ["r²SCAN forms and saddles in the DFT code, from a learned potential's search, with the other methods as single points on those structures, scaled to their own lattices. They're at 0 K, with one defect in a small periodic cell. Each migration barrier counts from the lowest state in its own cell, so a boundary that binds the mover can have a higher one than the crystal and still carry more. A migration barrier leaves out the cost of forming the defect. No antisites were sought. Too few measurements could be compared to pass or fail our migration barriers in conducting compounds. The mean error of r²SCAN was 1.56 eV for 3 loosely measured activation energies of guests in films of TiN (205% of their size, with all of ours too high). Such measurements disagree widely, and a film may have open gaps between its grains. The perfect crystal's energy, from which a segregation energy counts, is corrected to a cell of 432 sites, by r²SCAN's change there, in every method. "], "members": [{"member": "(10-12) twin boundary", "note": "For Ru in place of Ta, with one Ta vacancy, in the perfect crystal: the final single point at its highest point in any direction is magnetic, which lowers it by 0.06 eV in r²SCAN, and it wasn't relaxed in that state.", "r²SCAN": -1.01, "PBEsol": -0.49, "RPBE": -0.71}, {"member": "(10-11) twin boundary", "note": "For Ru in place of Ta, with one Ta vacancy, in the perfect crystal: the final single point at its highest point in any direction is magnetic, which lowers it by 0.06 eV in r²SCAN, and it wasn't relaxed in that state.", "r²SCAN": -0.75, "PBEsol": -0.66, "RPBE": -0.44}, {"member": "Σ7 (21-30) twin boundary", "note": "For Ru in place of Ta, with one Ta vacancy, in the perfect crystal: the final single point at its highest point in any direction is magnetic, which lowers it by 0.06 eV in r²SCAN, and it wasn't relaxed in that state.", "r²SCAN": -0.64, "PBEsol": -0.31, "RPBE": -0.23}, {"member": "(11-21) twin boundary", "note": "For Ru in place of Ta, with one Ta vacancy, in the perfect crystal: the final single point at its highest point in any direction is magnetic, which lowers it by 0.06 eV in r²SCAN, and it wasn't relaxed in that state.", "r²SCAN": -1.61, "PBEsol": -1.45, "RPBE": -1.25}, {"member": "(11-22) twin boundary", "note": "For Ru in place of Ta, with one Ta vacancy, in the perfect crystal: the final single point at its highest point in any direction is magnetic, which lowers it by 0.06 eV in r²SCAN, and it wasn't relaxed in that state.", "r²SCAN": -2.7, "PBEsol": -2.0, "RPBE": -2.32}], "agreement": {"margin": 0.05, "all methods": {"on_each_member's_sign": {"agree": 5, "disagree": 0}, "on_each_pair's_order": {"agree": 9, "disagree": 1}}, "PBEsol against r²SCAN": {"on_each_member's_sign": {"agree": 5, "disagree": 0}, "on_each_pair's_order": {"agree": 9, "disagree": 1}, "mean_difference": 0.36, "mean_absolute_difference_as_percent_of_the_mean_size": 26.8, "mean_absolute_difference_in_changes_between_members_as_percent_of_their_mean_size": 31.7}, "RPBE against r²SCAN": {"on_each_member's_sign": {"agree": 5, "disagree": 0}, "on_each_pair's_order": {"agree": 10, "disagree": 0}, "mean_difference": 0.352, "mean_absolute_difference_as_percent_of_the_mean_size": 26.2, "mean_absolute_difference_in_changes_between_members_as_percent_of_their_mean_size": 5.8}}}, {"quantity": "migration barrier in the easiest direction less the perfect crystal's, in eV", "methods_and_checks": ["r²SCAN forms and saddles in the DFT code, from a learned potential's search, with the other methods as single points on those structures, scaled to their own lattices. They're at 0 K, with one defect in a small periodic cell. Each migration barrier counts from the lowest state in its own cell, so a boundary that binds the mover can have a higher one than the crystal and still carry more. A migration barrier leaves out the cost of forming the defect. No antisites were sought. Too few measurements could be compared to pass or fail our migration barriers in conducting compounds. The mean error of r²SCAN was 1.56 eV for 3 loosely measured activation energies of guests in films of TiN (205% of their size, with all of ours too high). Such measurements disagree widely, and a film may have open gaps between its grains."], "members": [{"member": "(10-12) twin boundary", "note": "For Ru in place of Ta, with one Ta vacancy, in the perfect crystal: the final single point at its highest point in any direction is magnetic, which lowers it by 0.06 eV in r²SCAN, and it wasn't relaxed in that state.", "r²SCAN": -0.37, "PBEsol": -0.52, "RPBE": -0.56}, {"member": "(10-11) twin boundary", "note": "For Ru in place of Ta, with one Ta vacancy, in the perfect crystal: the final single point at its highest point in any direction is magnetic, which lowers it by 0.06 eV in r²SCAN, and it wasn't relaxed in that state.", "r²SCAN": -1.3, "PBEsol": -1.73, "RPBE": -1.53}, {"member": "Σ7 (21-30) twin boundary", "note": "For Ru in place of Ta, with one Ta vacancy, in the perfect crystal: the final single point at its highest point in any direction is magnetic, which lowers it by 0.06 eV in r²SCAN, and it wasn't relaxed in that state.", "r²SCAN": -0.1, "PBEsol": -0.52, "RPBE": -0.47}, {"member": "(11-21) twin boundary", "note": "For Ru in place of Ta, with one Ta vacancy, in the perfect crystal: the final single point at its highest point in any direction is magnetic, which lowers it by 0.06 eV in r²SCAN, and it wasn't relaxed in that state.", "r²SCAN": -1.23, "PBEsol": -1.47, "RPBE": -1.49}, {"member": "(11-22) twin boundary", "note": "For Ru in place of Ta, with one Ta vacancy, in the perfect crystal: the final single point at its highest point in any direction is magnetic, which lowers it by 0.06 eV in r²SCAN, and it wasn't relaxed in that state.", "r²SCAN": -1.0, "PBEsol": -1.4, "RPBE": -1.26}], "agreement": {"margin": 0.05, "all methods": {"on_each_member's_sign": {"agree": 5, "disagree": 0}, "on_each_pair's_order": {"agree": 8, "disagree": 0, "too_close_to_tell": 2}}, "PBEsol against r²SCAN": {"on_each_member's_sign": {"agree": 5, "disagree": 0}, "on_each_pair's_order": {"agree": 9, "disagree": 0, "too_close_to_tell": 1}, "mean_difference": -0.328, "mean_absolute_difference_as_percent_of_the_mean_size": 41.0, "mean_absolute_difference_in_changes_between_members_as_percent_of_their_mean_size": 22.7}, "RPBE against r²SCAN": {"on_each_member's_sign": {"agree": 5, "disagree": 0}, "on_each_pair's_order": {"agree": 9, "disagree": 0, "too_close_to_tell": 1}, "mean_difference": -0.262, "mean_absolute_difference_as_percent_of_the_mean_size": 32.8, "mean_absolute_difference_in_changes_between_members_as_percent_of_their_mean_size": 12.0}}}, {"quantity": "activation energy of that mover's dilute flux in the easiest direction less the perfect crystal's, in eV (with the segregation energy counted)", "methods_and_checks": ["r²SCAN forms and saddles in the DFT code, from a learned potential's search, with the other methods as single points on those structures, scaled to their own lattices. They're at 0 K, with one defect in a small periodic cell. Each migration barrier counts from the lowest state in its own cell, so a boundary that binds the mover can have a higher one than the crystal and still carry more. A migration barrier leaves out the cost of forming the defect. No antisites were sought. Too few measurements could be compared to pass or fail our migration barriers in conducting compounds. The mean error of r²SCAN was 1.56 eV for 3 loosely measured activation energies of guests in films of TiN (205% of their size, with all of ours too high). Such measurements disagree widely, and a film may have open gaps between its grains. The perfect crystal's energy, from which a segregation energy counts, is corrected to a cell of 432 sites, by r²SCAN's change there, in every method. "], "members": [{"member": "(10-12) twin boundary", "note": "For Ru in place of Ta, with one Ta vacancy, in the perfect crystal: the final single point at its highest point in any direction is magnetic, which lowers it by 0.06 eV in r²SCAN, and it wasn't relaxed in that state.", "r²SCAN": -1.38, "PBEsol": -1.01, "RPBE": -1.27}, {"member": "(10-11) twin boundary", "note": "For Ru in place of Ta, with one Ta vacancy, in the perfect crystal: the final single point at its highest point in any direction is magnetic, which lowers it by 0.06 eV in r²SCAN, and it wasn't relaxed in that state.", "r²SCAN": -2.05, "PBEsol": -2.39, "RPBE": -1.97}, {"member": "Σ7 (21-30) twin boundary", "note": "For Ru in place of Ta, with one Ta vacancy, in the perfect crystal: the final single point at its highest point in any direction is magnetic, which lowers it by 0.06 eV in r²SCAN, and it wasn't relaxed in that state.", "r²SCAN": -0.75, "PBEsol": -0.84, "RPBE": -0.7}, {"member": "(11-21) twin boundary", "note": "For Ru in place of Ta, with one Ta vacancy, in the perfect crystal: the final single point at its highest point in any direction is magnetic, which lowers it by 0.06 eV in r²SCAN, and it wasn't relaxed in that state.", "r²SCAN": -2.84, "PBEsol": -2.92, "RPBE": -2.75}, {"member": "(11-22) twin boundary", "note": "For Ru in place of Ta, with one Ta vacancy, in the perfect crystal: the final single point at its highest point in any direction is magnetic, which lowers it by 0.06 eV in r²SCAN, and it wasn't relaxed in that state.", "r²SCAN": -3.69, "PBEsol": -3.41, "RPBE": -3.58}], "agreement": {"margin": 0.05, "all methods": {"on_each_member's_sign": {"agree": 5, "disagree": 0}, "on_each_pair's_order": {"agree": 10, "disagree": 0}}, "PBEsol against r²SCAN": {"on_each_member's_sign": {"agree": 5, "disagree": 0}, "on_each_pair's_order": {"agree": 10, "disagree": 0}, "mean_difference": 0.028, "mean_absolute_difference_as_percent_of_the_mean_size": 10.8, "mean_absolute_difference_in_changes_between_members_as_percent_of_their_mean_size": 24.4}, "RPBE against r²SCAN": {"on_each_member's_sign": {"agree": 5, "disagree": 0}, "on_each_pair's_order": {"agree": 10, "disagree": 0}, "mean_difference": 0.088, "mean_absolute_difference_as_percent_of_the_mean_size": 4.1, "mean_absolute_difference_in_changes_between_members_as_percent_of_their_mean_size": 2.0}}}]}